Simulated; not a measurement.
{"formula": "Cm2Se2S", "space_group": "Cmcm", "property": "a calculation that gave no result", "of": {"calculation": "magnetocrystalline anisotropy", "settings": {"functional": "r2SCAN", "self-consistent": true}}, "method": {"name": "magnetocrystalline anisotropy, for the crystal as relaxed in r²SCAN+rVV10", "program": "dft"}, "notes": ["The remaining notes are on the crystal's structure and ground state.", "Nearly all the compounds of Cm from which the hull is built are copies of like elements' compounds, so a missing competing phase is likelier than usual.", "r²SCAN+rVV10 can choose the wrong magnetic order, or give one to a crystal that really has none."], "caution": "The crystal's structure or ground state is in some doubt; see the notes after the results.", "structure": {"cell": {"a": 4.04, "b": 13.298, "c": 9.614}, "sites": [["Cm", "4a", 0, 0, 0], ["Cm", "4c", 0, 0.2612, 0.25], ["Se", "8f", 0, 0.3515, 0.5662], ["S", "4c", 0, 0.9032, 0.25]], "relaxed_in": "r²SCAN+rVV10", "starting_structure": "a guess, made by putting other elements into another crystal's structure, with its cell estimated from like compounds, by learned potentials and a fit to DFT's volumes"}, "ground_state": {"method": "r²SCAN+rVV10", "program": "dft", "energy_above_hull_meV_per_atom": 14, "magnetic_order": "ferrimagnetic"}, "notes_on_the_results": {"notes": ["The anisotropy is not settled, since the spins' response to spin–orbit coupling comes out unstable. An unstable response may be the method's fault, or the calculated collinear order may be no minimum.", "The remaining notes are on the crystal's structure and ground state.", "Its opposed Cm moments are equal, as in an antiferromagnet, and it counts as ferrimagnetic only because no symmetry relates their sites.", "At its size, the gap in r²SCAN+rVV10 is typically 20 to 40% too narrow, by our tests, and can be under half the real one."]}, "run_times": {"this_calculation": ["r²SCAN single point with force-theorem magnetic anisotropy, stopped by an error, 3 runs (10 atoms, 81 k-points, spin-polarised): 35 to 73 s each on 16 vCPUs, summing to 3.0 min."]}}